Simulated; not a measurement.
{"material": "amorphous Si₅₀Sc₂₇La₂₃ oxide", "family": "silicate, aluminate and oxynitride glasses", "design": {"Al": 0, "Mg": 0, "Sr": 0, "La": 23, "Y": 0, "Sc": 27, "Ta": 0, "Ti": 0, "nitrogen": 0}, "nominal_atomic_percent": {"Si": 18.18, "Sc": 9.82, "La": 8.36, "O": 63.64}, "method": "One small cell of this glass, which a learned potential quenched from the melt. r²SCAN in the DFT code relaxed the atoms without spin, in a cell whose volume the potential had set, and HSE06 was run on the result. A gap lies between a cell's highest filled and lowest empty levels at Γ, so tail and defect states count. The formation energy is from the elements' crystals and O₂ and N₂ molecules, with no correction. The quench is many orders of magnitude faster than any real melt's, and the glass has no hydrogen or pores, so a deposited film may be denser or lighter. This composition may crystallise or unmix when it is really melted.", "check_against_measurements": "None of these values has been checked against measurements.", "atoms_in_the_cell": {"La": 7, "O": 49, "Sc": 7, "Si": 14}, "shows_crystalline_order": false, "formation_energy_ev_per_atom": -3.326, "r2scan_gap_ev": 4.269, "hse06_gap_ev": 5.615, "relaxation": {"converged": true, "steps": 8, "energy_change_ev": -0.106, "largest_force_left_ev_per_angstrom": 0.032}, "structure_from_the_learned_potential": {"cubic_cell_side_angstrom": 10.256, "positions_angstrom": {"La": [[2.158, 9.826, 10.242], [9.255, 7.141, 4.636], [3.911, 6.334, 2.506], [2.264, 2.98, 4.071], [0.069, 4.111, 7.212], [7.185, 5.843, 7.511], [0.163, 0.615, 6.474]], "O": [[1.693, 2.758, 6.45], [9.841, 6.48, 7.356], [1.157, 8.241, 6.254], [3.807, 2.592, 10.249], [4.138, 4.207, 5.69], [1.574, 5.425, 3.547], [1.664, 7.644, 8.799], [6.126, 9.881, 4.871], [0.924, 1.298, 0.759], [8.098, 3.686, 8.249], [2.576, 0.688, 8.292], [9.285, 1.346, 8.41], [5.5, 1.649, 2.029], [0.773, 3.719, 1.815], [4.352, 1.861, 4.662], [4.7, 2.154, 7.293], [9.174, 8.963, 0.543], [7.212, 7.548, 5.858], [6.565, 3.205, 5.683], [8.758, 9.478, 5.516], [4.917, 6.013, 7.604], [7.835, 3.297, 3.367], [0.599, 9.213, 2.576], [2.626, 8.543, 4.124], [1.41, 0.703, 4.426], [8.394, 8.321, 2.863], [9.066, 2.925, 0.34], [2.621, 4.957, 7.826], [6.682, 8.42, 10.162], [6.183, 3.642, 0.852], [5.287, 8.942, 2.088], [9.665, 6.114, 2.049], [8.456, 4.991, 5.445], [6.761, 9.71, 7.436], [7.246, 1.37, 9.847], [3.161, 6.565, 5.656], [1.951, 5.966, 1.018], [3.735, 9.047, 6.556], [9.747, 9.027, 8.149], [4.649, 9.985, 9.732], [1.068, 3.413, 9.363], [9.237, 2.565, 5.581], [3.846, 7.81, 0.375], [3.014, 0.206, 2.433], [3.958, 3.837, 2.421], [7.369, 5.783, 9.927], [6.341, 6.144, 1.967], [8.673, 0.678, 2.328], [4.615, 5.432, 0.162]], "Sc": [[8.039, 9.796, 9.154], [2.856, 2.657, 8.434], [7.547, 2.188, 1.769], [4.633, 0.113, 7.753], [2.99, 6.236, 9.555], [8.041, 7.171, 1.17], [4.986, 0.227, 3.364]], "Si": [[3.726, 5.436, 6.713], [0.469, 2.793, 0.486], [6.147, 5.262, 0.598], [5.01, 2.775, 5.816], [7.178, 9.208, 5.891], [2.739, 8.14, 5.725], [1.882, 9.854, 3.377], [9.27, 9.486, 2.098], [5.19, 8.807, 0.472], [8.324, 2.393, 9.176], [0.444, 7.805, 7.753], [0.843, 5.367, 2.077], [4.7, 2.901, 1.286], [8.037, 3.458, 4.939]]}}, "structure_relaxed_by_dft": {"cubic_cell_side_angstrom": 10.256, "positions_angstrom": {"La": [[2.184, 9.865, 10.237], [9.259, 7.17, 4.64], [3.901, 6.305, 2.494], [2.271, 2.95, 4.055], [0.069, 4.115, 7.226], [7.201, 5.832, 7.501], [0.162, 0.63, 6.473]], "O": [[1.697, 2.764, 6.461], [9.841, 6.502, 7.355], [1.146, 8.27, 6.273], [3.809, 2.541, 10.254], [4.138, 4.223, 5.689], [1.524, 5.385, 3.566], [1.667, 7.639, 8.809], [6.108, 9.875, 4.882], [0.898, 1.285, 0.753], [8.087, 3.668, 8.251], [2.57, 0.709, 8.28], [9.271, 1.331, 8.422], [5.514, 1.662, 2.037], [0.787, 3.711, 1.789], [4.359, 1.887, 4.644], [4.697, 2.156, 7.274], [9.171, 8.964, 0.563], [7.23, 7.551, 5.844], [6.57, 3.222, 5.69], [8.751, 9.502, 5.495], [4.963, 6.056, 7.54], [7.874, 3.307, 3.382], [0.566, 9.211, 2.62], [2.608, 8.55, 4.15], [1.399, 0.711, 4.438], [8.36, 8.316, 2.852], [9.062, 2.925, 0.337], [2.677, 4.968, 7.85], [6.699, 8.395, 10.134], [6.19, 3.647, 0.856], [5.347, 9.008, 2.045], [9.653, 6.09, 2.019], [8.479, 4.998, 5.454], [6.774, 9.704, 7.434], [7.241, 1.353, 9.86], [3.119, 6.564, 5.685], [1.952, 5.979, 1.065], [3.727, 9.027, 6.577], [9.757, 9.035, 8.161], [4.643, 9.939, 9.69], [1.081, 3.385, 9.346], [9.233, 2.574, 5.623], [3.87, 7.793, 0.416], [3.0, 0.186, 2.44], [3.944, 3.841, 2.391], [7.37, 5.778, 9.933], [6.289, 6.157, 1.935], [8.652, 0.675, 2.358], [4.604, 5.396, 0.106]], "Sc": [[8.07, 9.817, 9.152], [2.877, 2.66, 8.413], [7.565, 2.193, 1.801], [4.637, 0.108, 7.727], [2.97, 6.235, 9.579], [8.034, 7.182, 1.154], [4.994, 0.219, 3.346]], "Si": [[3.747, 5.452, 6.716], [0.465, 2.78, 0.47], [6.137, 5.255, 0.575], [5.017, 2.79, 5.807], [7.181, 9.213, 5.886], [2.721, 8.145, 5.747], [1.858, 9.852, 3.395], [9.247, 9.49, 2.113], [5.216, 8.792, 0.448], [8.305, 2.382, 9.183], [0.447, 7.807, 7.766], [0.823, 5.345, 2.09], [4.71, 2.898, 1.277], [8.051, 3.467, 4.958]]}}, "run_times": ["a learned potential's quench at 7 K/ps in LAMMPS, 4 melts to a run, 4 runs (399 to 401 atoms): 2,380 to 3,888 s each on 4 vCPUs (AMD EPYC).", "a learned potential's quench of 6 small cells in LAMMPS (80 atoms): 164 s on 4 vCPUs (AMD EPYC).", "r²SCAN relaxation, 6 runs (77 to 80 atoms): 42 to 120 s each on 16 vCPUs (Intel Xeon).", "r²SCAN single point, 6 runs (77 to 80 atoms): 8 to 13 s each on 16 vCPUs (Intel Xeon).", "HSE06 single point, 6 runs (77 to 80 atoms): 25 to 38 s each on 16 vCPUs (Intel Xeon)."]}